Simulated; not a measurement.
{"formula": "Ba2In(OH)7", "space_group": "C2/c", "property": "effective masses", "method": {"name": "r²SCAN without spin–orbit coupling or phonons, as the bare bands' conductivity masses, averaged over each edge's carriers at 300 K", "program": "The DFT code and BoltzTraP2 26.3.1", "known_error": "We have no test on bands as narrow as its holes', whose masses depend strongly on the functional, and whose real carriers often hop as small polarons, while in our tests the electrons' masses of 12 semiconductors were 8% off HSE06's."}, "notes": ["A carrier's mass is the harmonic mean over directions.", "The distance to the next band is the least at one k-point, among the states within 0.1 eV of the edge.", "Coordinates of k are in the reciprocal axes of the conventional cell.", "The remaining notes are on the crystal's structure and ground state.", "The gap in r²SCAN is typically 20 to 30% too narrow, by our tests."], "caution": "Some of these results are doubtful; see the notes after them.", "structure": {"cell": {"a": 11.824, "b": 6.407, "c": 10.553, "beta": 98.83}, "sites": [["Ba", "8f", 0.1216, 0.1927, 0.6341], ["In", "4c", 0.25, 0.25, 0], ["O", "4e", 0, 0.5, 0.25], ["O", "8f", 0.1021, 0.0634, 0.9013], ["O", "8f", 0.1697, 0.4572, 0.4578], ["O", "8f", 0.189, 0.2147, 0.1851], ["H", "4e", 0, 0.3498, 0.25], ["H", "8f", 0.1079, 0.4802, 0.3855], ["H", "8f", 0.1336, 0.0569, 0.3634], ["H", "8f", 0.1354, 0.3257, 0.1943]], "relaxed_in": "r²SCAN", "starting_structure": "a guess, made by putting other elements into another crystal's structure, and relaxing or resizing it with learned potentials"}, "values": {"electron_mass_mₑ": 0.44, "electron_masses_by_direction_mₑ": {"at 20° from the normal to the ab plane": 0.43, "along b": 0.44, "at 20° from a": 0.46}, "electron_density_of_states_mass_mₑ": 0.44, "effective_density_of_conduction_states_at_300_K_per_cm3": 7.3e+18, "conduction_bottom_at": "Γ", "distance_to_the_next_conduction_band_eV": 1.56, "hole_mass_mₑ": 9.5, "hole_masses_by_direction_mₑ": {"at 3° from [101]": 4.6, "along b": 14, "at 4° from [10−1]": 36}, "hole_density_of_states_mass_mₑ": 11, "effective_density_of_valence_states_at_300_K_per_cm3": 9.4e+20, "valence_top_at": "zone-boundary point k = (1, 0, 0)", "distance_to_the_next_valence_band_eV": 0.0}, "ground_state": {"method": "r²SCAN", "program": "dft", "energy_above_hull_meV_per_atom": 0, "magnetic_order": "none"}, "notes_on_the_results": {"notes": ["A check of the slopes at some points suggests that the interpolation makes the holes about 8% too heavy."]}, "run_times": {"this_property": ["r²SCAN single point with band energies, 5 runs (34 atoms, 24 k-points): from 20 s (bands at 50 k-points) to 37 s (bands at 320 k-points) on 16 vCPUs (Intel Xeon), summing to 2.6 min.", "BoltzTraP2, band interpolation and Boltzmann transport (34 atoms, 12 bands, 414 irreducible k-points): 5 s on 4 vCPUs (AMD EPYC).", "Together these used 42 vCPU-minutes."]}}